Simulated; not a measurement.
{"series": "Ordered monolayers: R = ethyl; bare monoclinic HfO₂(001); 3.79 molecules per nm²", "what_changes": "the head", "about": "These values are gathered from the members' own records, and the series may have further members that aren't given here. A pair of members is compared in the methods that have both. The methods disagree on it if two put it in opposite orders, each by more than any stated margin, and it's otherwise too close to tell if one is within that margin. Signs are counted likewise. A percentage is null where the mean size is within the margin. Agreement between methods doesn't show that they're right.", "quantities": [{"quantity": "the energy of the equation, per molecule, in eV", "methods_and_checks": ["Plane-wave PAW DFT in VASP 6.6.1, at 0 K with no vibrations. rev-vdW-DF2 relaxed the structures, and r²SCAN+rVV10, optB88-vdW and BEEF-vdW are single points on those. These calculations missed our marks against measured monolayers, as their changes of work function are off by 69 to 87%, mostly too negative, and their energies are unchecked. A second, harder search of 55 random layers found a packing over 0.1 eV lower for 3 of them, by up to 0.3 eV (16%). It moved their changes of work function, which depend strongly on the packing, by about 0.14 eV (12%) on average, and by up to 1.6 eV."], "members": [{"member": "R–COOH → RCOO* + H*", "note": "One of the face's O has moved by 0.8 Å under the layer, and the values include that change of the face.", "rev-vdW-DF2": -2.41, "r²SCAN+rVV10": -2.69, "optB88-vdW": -2.6, "BEEF-vdW": -1.77}, {"member": "R–PO(OH)₂ → RPO₃H* + H*", "rev-vdW-DF2": -3.45, "r²SCAN+rVV10": -3.8, "optB88-vdW": -3.67, "BEEF-vdW": -2.66}, {"member": "R–SH → RS* + H*", "rev-vdW-DF2": -1.49, "r²SCAN+rVV10": -1.72, "optB88-vdW": -1.59, "BEEF-vdW": -0.98}], "agreement": {"margin": 0.1, "all methods": {"on_each_member's_sign": {"agree": 3, "disagree": 0}, "on_each_pair's_order": {"agree": 3, "disagree": 0}}, "r²SCAN+rVV10 against rev-vdW-DF2": {"on_each_member's_sign": {"agree": 3, "disagree": 0}, "on_each_pair's_order": {"agree": 3, "disagree": 0}, "mean_difference": -0.287, "mean_absolute_difference_as_percent_of_the_mean_size": 11.7, "mean_absolute_difference_in_changes_between_members_as_percent_of_their_mean_size": 6.1}, "optB88-vdW against rev-vdW-DF2": {"on_each_member's_sign": {"agree": 3, "disagree": 0}, "on_each_pair's_order": {"agree": 3, "disagree": 0}, "mean_difference": -0.17, "mean_absolute_difference_as_percent_of_the_mean_size": 6.9, "mean_absolute_difference_in_changes_between_members_as_percent_of_their_mean_size": 6.1}, "BEEF-vdW against rev-vdW-DF2": {"on_each_member's_sign": {"agree": 3, "disagree": 0}, "on_each_pair's_order": {"agree": 3, "disagree": 0}, "mean_difference": 0.647, "mean_absolute_difference_as_percent_of_the_mean_size": 26.4, "mean_absolute_difference_in_changes_between_members_as_percent_of_their_mean_size": 14.3}}}, {"quantity": "the change of work function, in eV", "methods_and_checks": ["Plane-wave PAW DFT in VASP 6.6.1, at 0 K with no vibrations. rev-vdW-DF2 relaxed the structures, and r²SCAN+rVV10, optB88-vdW and BEEF-vdW are single points on those. These calculations missed our marks against measured monolayers, as their changes of work function are off by 69 to 87%, mostly too negative, and their energies are unchecked. A second, harder search of 55 random layers found a packing over 0.1 eV lower for 3 of them, by up to 0.3 eV (16%). It moved their changes of work function, which depend strongly on the packing, by about 0.14 eV (12%) on average, and by up to 1.6 eV."], "members": [{"member": "R–COOH → RCOO* + H*", "note": "One of the face's O has moved by 0.8 Å under the layer, and the values include that change of the face.", "rev-vdW-DF2": -2.26, "r²SCAN+rVV10": -2.32, "optB88-vdW": -2.27, "BEEF-vdW": -2.21}, {"member": "R–PO(OH)₂ → RPO₃H* + H*", "rev-vdW-DF2": -1.95, "r²SCAN+rVV10": -1.98, "optB88-vdW": -1.96, "BEEF-vdW": -1.91}, {"member": "R–SH → RS* + H*", "rev-vdW-DF2": -1.55, "r²SCAN+rVV10": -1.54, "optB88-vdW": -1.55, "BEEF-vdW": -1.47}], "agreement": {"margin": 0.3, "all methods": {"on_each_member's_sign": {"agree": 3, "disagree": 0}, "on_each_pair's_order": {"agree": 2, "disagree": 0, "too_close_to_tell": 1}}, "r²SCAN+rVV10 against rev-vdW-DF2": {"on_each_member's_sign": {"agree": 3, "disagree": 0}, "on_each_pair's_order": {"agree": 3, "disagree": 0}, "mean_difference": -0.0267, "mean_absolute_difference_as_percent_of_the_mean_size": 1.7, "mean_absolute_difference_in_changes_between_members_as_percent_of_their_mean_size": 9.9}, "optB88-vdW against rev-vdW-DF2": {"on_each_member's_sign": {"agree": 3, "disagree": 0}, "on_each_pair's_order": {"agree": 3, "disagree": 0}, "mean_difference": -0.00667, "mean_absolute_difference_as_percent_of_the_mean_size": 0.3, "mean_absolute_difference_in_changes_between_members_as_percent_of_their_mean_size": 1.4}, "BEEF-vdW against rev-vdW-DF2": {"on_each_member's_sign": {"agree": 3, "disagree": 0}, "on_each_pair's_order": {"agree": 2, "disagree": 0, "too_close_to_tell": 1}, "mean_difference": 0.0567, "mean_absolute_difference_as_percent_of_the_mean_size": 3.0, "mean_absolute_difference_in_changes_between_members_as_percent_of_their_mean_size": 5.6}}}]}